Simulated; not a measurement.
{"series": "Pairs of Zn on a site of Ga with a defect on a site of Ga in zinc-blende GaP, at the charge 0", "what_changes": "the partner", "about": "These values are gathered from the members' own records, and the series may have further members that aren't given here. A pair of members is compared in the methods that have both. The methods disagree on it if two put it in opposite orders, each by more than any stated margin, and it's otherwise too close to tell if one is within that margin. Signs are counted likewise. A percentage is null where the mean size is within the margin. Agreement between methods doesn't show that they're right.", "quantities": [{"quantity": "the relaxation volume, in Å³", "methods_and_checks": ["Plane-wave PAW DFT, from supercells' stresses, with each method on its own lattice. Against measurements, and as a share of their mean size, HSE06 missed the volumes of 12 dopants in Si, Ge, GaAs and diamond by 20% on average, the pressure shifts of 16 levels in Si, Ge, GaAs and InP by 19%, and the traceless dipoles of 6 defects in Si and diamond by 26%, with every clear sign right. Most of those levels' shifts are largely the band's own. No other host was checked, and so no oxide or nitride."], "members": [{"member": "Cd on a site of Ga", "HSE06": 8.3, "DD-r²SCAN": 7.8, "r²SCAN": 7.5}, {"member": "Si on a site of Ga", "HSE06": -4.6, "DD-r²SCAN": -4.5, "r²SCAN": -4.8}], "agreement": {"margin": 0.7, "all methods": {"on_each_member's_sign": {"agree": 2, "disagree": 0}, "on_each_pair's_order": {"agree": 1, "disagree": 0}}, "DD-r²SCAN against HSE06": {"on_each_member's_sign": {"agree": 2, "disagree": 0}, "on_each_pair's_order": {"agree": 1, "disagree": 0}, "mean_difference": -0.2, "mean_absolute_difference_as_percent_of_the_mean_size": 4.7, "mean_absolute_difference_in_changes_between_members_as_percent_of_their_mean_size": 4.7}, "r²SCAN against HSE06": {"on_each_member's_sign": {"agree": 2, "disagree": 0}, "on_each_pair's_order": {"agree": 1, "disagree": 0}, "mean_difference": -0.5, "mean_absolute_difference_as_percent_of_the_mean_size": 7.8, "mean_absolute_difference_in_changes_between_members_as_percent_of_their_mean_size": 4.7}}}]}